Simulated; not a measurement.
{"formula": "Tl3InBr6", "space_group": "P4_2/m", "property": "orbital make-up of the electronic states", "method": {"name": "r²SCAN+rVV10, with Löwdin's projections of the states", "program": "our DFT code", "known_error": "In our tests on 61 crystals, our DFT code and VASP agreed within 0.05 eV on a centre and 1 point on a share nine times in ten, but another choice of orbitals often changes a share by 10 to 60% of itself, and typically moves a centre by 0.1 eV, or by 0.3 for an early metal's d and 0.7 for a metal's p."}, "notes": ["Our DFT code projects the states on free atoms' orbitals, made orthogonal by Löwdin's method, and our own script averages over energy, so counts and shares are approximate.", "A shell's centre is the mean energy of the middle 80% of its filled states, over all its element's atoms, and its marks are the means around their 10% and 90% points. Its count includes its share of the bonds, so a formally empty shell has one too.", "Energies are from the valence-band top, and states are counted down to −17 eV. A shell may have gaps between its marks, so its centre is a mean and needn't be a level. Weight in a distant band can pull a mark far out, and the centre too.", "The shares of the highest filled and the lowest empty state are means over any states that are degenerate with them. Those within 0.3 eV can differ, since a flatter band nearby can outweigh that state.", "The rest of the states lies in shells that aren't named, such as most elements' outer s, or in no orbital, as between the atoms.", "These states are calculated without spin–orbit coupling, which would split Br 4p, In 5p and Tl 6p.", "The remaining notes are on the crystal's structure and ground state.", "Without spin–orbit coupling, the gap in r²SCAN+rVV10 of a halide of Tl or Pb is typically about 10% too narrow.", "With spin–orbit coupling a gap in r²SCAN+rVV10 is usually too narrow, so it needn't be nearer the real one than the gap without."], "structure": {"cell": {"a": 9.128, "c": 7.502}, "sites": [["Tl", "2a", 0, 0, 0], ["Tl", "4j", 0.4124, 0.2329, 0], ["In", "2c", 0, 0.5, 0], ["Br", "4j", 0.2867, 0.5691, 0], ["Br", "8k", 0.0622, 0.3005, 0.251]], "relaxed_in": "r²SCAN+rVV10", "starting_structure": "a guess, made by putting other elements into another crystal's structure, and relaxing or resizing it with learned potentials"}, "values": {"filled_shells": {"Tl 6s": {"electrons_per_atom": 1.9, "centre_eV": -3.29, "lower_mark_eV": -4.8, "upper_mark_eV": -0.4}, "Tl 6p": {"electrons_per_atom": 0.8, "centre_eV": null, "lower_mark_eV": null, "upper_mark_eV": -1.0}, "In 5s": {"electrons_per_atom": 0.9, "centre_eV": -5.79, "lower_mark_eV": -13.4, "upper_mark_eV": -4.1}, "In 5p": {"electrons_per_atom": 1.5, "centre_eV": null, "lower_mark_eV": null, "upper_mark_eV": -2.1}, "Br 4p": {"electrons_per_atom": 5.3, "centre_eV": -1.44, "lower_mark_eV": -3.6, "upper_mark_eV": -0.4}}, "shares_within_0.3_eV_of_the_valence_band_top_percent": {"Br 4p": 78, "Tl 6s": 20, "Tl 6p": 1, "the rest": 1}, "shares_within_0.3_eV_of_the_conduction_band_bottom_percent": {"In 5s": 39, "Br 4p": 27, "Tl 6p": 25, "Tl 6s": 1, "the rest": 8}, "shares_of_the_highest_filled_state_percent": {"Br 4p": 77, "Tl 6s": 22}, "shares_of_the_lowest_empty_state_percent": {"In 5s": 40, "Tl 6p": 28, "Br 4p": 24, "the rest": 7}}, "ground_state": {"method": "r²SCAN+rVV10", "program": "our DFT code", "energy_above_hull_meV_per_atom": 0, "magnetic_order": "none"}, "notes_on_the_results": {"notes": ["Part of Tl 6p lies far down, among the s bands, which pull its lower mark down to −14.0 eV, and can pull its centre too, which comes out at −4.00 eV, so neither is given as a value.", "Part of In 5p lies far down, among the s bands, which pull its lower mark down to −14.0 eV, and can pull its centre too, which comes out at −6.38 eV, so neither is given as a value."]}, "run_times": {"this_property": ["Our DFT code, r²SCAN+rVV10 single point with density of states (20 atoms, 36 k-points, 288-point k-mesh for the density of states): 28 s on 16 vCPUs (AMD EPYC)."]}}